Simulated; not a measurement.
{"material": "P6₃/mmc MoS₂(0001) on P6₃/mmc WSe₂(0001)", "family": "junctions of semiconductors and insulators", "design": {"substrate": "WSe2", "film": "MoS2", "fit": 1}, "method": "One abrupt interface between two stoichiometric slabs in vacuum, at 0 K, with the film strained to the substrate. Indices are on the axes of each space group's standard setting. Each crystal was relaxed beforehand in r²SCAN+rVV10 in VASP. The learned potential PET-MAD ranked its faces and endings, and with D3 chose the arrangement, and but for magnetic metals and some other magnets set the film's thinning and inner displacements and each slab's far face, which DFT holds as they are. r²SCAN+rVV10 in our DFT code (PAW, 480 eV, dipole correction) relaxed up to 6 Å on each side of the interface, and the same atoms of each slab alone, for up to three pairs of endings. The values are those of the pair with the highest work of separation less the cost of its two cuts, which is the potential's less what the bare slabs gain in DFT. Band edges are those of the unstrained bulk crystals in HSE06, plus any spin–orbit shift from r²SCAN in VASP, lined up by the atoms' potentials in each slab's middle, and followed to the interface along any field there.", "check_against_measurements": {"summary": "The valence offsets were compared with published measurements on 103 pairs, whatever face was measured, and the conduction offsets on 40, many of them derived from measured gaps. They were 0.91 and 0.93 eV off (root mean square). Half of the valence offsets were within 0.38 eV, but 19 missed by over 1 eV, and the worst by 3.9 eV. Sorted afterwards, those with a face that is said to be made neutral by a partly filled plane, or with a warning of a field, did no better than predicting no change, and those with a gap of over 6 eV were about 1.2 eV off. The work and the dipole are unchecked. About a fifth of the library was added after this comparison: most of its magnets, ordered alloys and semimetals, every crystal of over 24 atoms, and those with Pr, Nd or a noble gas.", "properties": {"valence offset": {"bar": "missed, with a mean error in a change of 0.92 eV, against a bar of 0.35 and 1.76 for predicting no change", "least_change_taken_as_resolved": "0.95 eV"}, "conduction offset": {"bar": "missed, with a mean error in a change of 0.70 eV, against a bar of 0.35 and 1.42 for predicting no change", "least_change_taken_as_resolved": "0.95 eV"}}}, "warnings": ["Nothing tests how far the two crystals would react in time, or whether this interface could be grown. Other faces, endings or oxygen contents can give very different values."], "caution": "Some of these results are doubtful; see the notes after them.", "substrate": {"formula": "WSe2", "space_group": "P6_3/mmc", "lattice_lengths_A": [3.299, 3.299, 13.083], "face": "(0001)", "cells_in_the_ending": 1, "outer_planes_before_relaxing": "Se, W at 1.7 Å", "on_the_relaxed_bare_face": "each element's outermost atom lies at a depth of 0.0 Å for Se and 1.7 Å for W", "hse06_gap_eV": 1.42, "r2scan_rvv10_gap_without_spin_orbit_coupling_eV": 1.12, "spin_orbit_coupling_included": true, "bare_ionisation_energy_eV": 5.12, "bare_electron_affinity_eV": 3.7}, "film": {"formula": "MoS2", "space_group": "P6_3/mmc", "lattice_lengths_A": [3.175, 3.175, 12.402], "face": "(0001)", "cells_in_the_ending": 1, "outer_planes_before_relaxing": "S, Mo at 1.6 Å", "on_the_relaxed_bare_face": "each element's outermost atom lies at a depth of 0.0 Å for S and 1.5 Å for Mo", "note": "The lattice lengths are the unstrained crystal's, and the bare levels the strained film's.", "hse06_gap_eV": 1.45, "r2scan_rvv10_gap_without_spin_orbit_coupling_eV": 1.01, "spin_orbit_coupling_included": true, "bare_ionisation_energy_eV": 5.92, "bare_electron_affinity_eV": 4.47}, "fit": "1 cell of MoS₂(0001) on 1 of WSe₂(0001), with [2-1-10] along [11-20], in 9.4 Å² and 24 atoms; the film is strained by +3.9% and +3.9% in the plane and −1.6% along its normal", "values": {"valence_offset_eV": -0.58, "conduction_offset_eV": -0.55, "work_of_separation_J_per_m2": 0.39, "shortest_distance_across_A": 3.59, "interface_dipole_eV": 0.22, "alignment": "staggered (type II), with the lower conduction edge in MoS₂ and the higher valence edge in WSe₂"}, "standard_errors": {}, "definitions": {"valence_offset_eV": "The film's valence edge less the substrate's.", "conduction_offset_eV": "The film's conduction edge less the substrate's.", "work_of_separation_J_per_m2": "The energy to part the interface into two relaxed slabs, with the film still strained.", "shortest_distance_across_A": "The shortest distance between an atom of the substrate and one of the film.", "interface_dipole_eV": "How far joining raises the film's levels against the substrate's, from where a common vacuum level puts them."}, "search": ["the learned potential PET-MAD, with D3's dispersion, relaxed 32 placings, and has a work of separation of 0.43 J/m² for this one", "WSe₂ ends, before relaxing and in one cell of its face, in Se, W at 1.7 Å", "MoS₂ ends, before relaxing and in one cell of its face, in S, Mo at 1.6 Å"], "other_endings": [], "bonding": "shortest distance across 3.59 Å (S–Se, the film's atom first); contacts within 1.17 times their covalent radii and 0.7 Å of both atoms' shortest: none", "structure": {"cell_A": [[3.299, 0.0, 0.0], [-1.65, 2.857, 0.0], [0.0, 0.0, 60.48]], "symbols": "Se W Se Se W Se Se W Se Se W Se S Mo S S Mo S S Mo S S Mo S", "substrate_atoms": 12, "positions_from_the_learned_potential_A": [[1.66, 0.95, 6.57], [0.0, 1.9, 8.23], [1.65, 0.95, 9.89], [-0.0, 1.9, 13.21], [1.65, 0.95, 14.87], [-0.0, 1.9, 16.54], [1.65, 0.95, 19.75], [-0.0, 1.9, 21.41], [1.65, 0.95, 23.08], [0.01, 0.0, 26.27], [0.01, 1.91, 27.93], [0.01, 0.0, 29.6], [-0.0, 0.03, 53.91], [1.65, 0.98, 52.39], [-0.0, 0.03, 50.87], [1.65, 0.98, 47.84], [-0.0, 0.02, 46.31], [1.65, 0.98, 44.79], [-0.0, 0.03, 41.73], [1.65, 0.98, 40.21], [-0.0, 0.03, 38.69], [0.02, 1.9, 35.77], [1.67, 0.94, 34.25], [0.02, 1.89, 32.72]], "relaxed_positions_A": [[1.66, 0.95, 6.57], [0.0, 1.9, 8.23], [1.65, 0.95, 9.89], [0.0, 1.9, 13.21], [1.65, 0.95, 14.87], [0.0, 1.9, 16.54], [1.65, 0.95, 19.75], [0.0, 1.9, 21.41], [1.65, 0.95, 23.08], [0.01, -0.0, 26.32], [0.01, 1.9, 27.98], [0.01, -0.0, 29.65], [0.01, 0.01, 54.01], [1.66, 0.97, 52.49], [0.01, 0.02, 50.97], [1.66, 0.96, 47.93], [0.01, 0.01, 46.41], [1.66, 0.96, 44.89], [0.01, 0.01, 41.83], [1.66, 0.96, 40.3], [0.01, 0.01, 38.78], [0.02, 1.9, 35.73], [1.67, 0.95, 34.21], [0.02, 1.9, 32.7]], "largest_force_eV_per_A": 0.038}, "notes_on_the_results": {"warnings": ["The joined cell has rearranged, moving an atom of W in WSe₂ by 1.9 Å and an atom of S in MoS₂ by 1.9 Å, and another search could end elsewhere.", "Alone, the slab of WSe₂ has rearranged, moving an atom of W by 1.9 Å, much as in the joined cell. Its bare levels are that slab's, and the work is measured against it.", "Alone, the slab of MoS₂ has rearranged, moving an atom of Mo by 1.9 Å, much as in the joined cell. Its bare levels are that slab's, and the work is measured against it."]}, "run_times": ["structure search with the learned potential PET-MAD and D3 (24 atoms): 47 s on 16 vCPUs (AMD EPYC).", "r²SCAN+rVV10 potentials and edges of a bulk crystal in our DFT code, 2 runs (6 atoms): 5 to 6 s each on 16 vCPUs (AMD EPYC, Intel Xeon).", "HSE06 band edges of a bulk crystal in our DFT code, 2 runs (6 atoms): 6 to 15 s each on 16 vCPUs (AMD EPYC).", "r²SCAN+rVV10 relaxation of a slab in our DFT code, 3 runs (12 to 24 atoms): 15 to 43 s each on 16 vCPUs (AMD EPYC).", "r²SCAN+rVV10 single point of a slab in our DFT code, 3 runs (12 to 24 atoms): 8 to 23 s each on 16 vCPUs (AMD EPYC)."]}